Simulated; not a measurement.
{"material": "Cm AlGa₃N₄(010) [wurtzite (11-20)] on Cmcm Ta₃N₅(110)", "family": "junctions of semiconductors and insulators", "design": {"substrate": "Ta3N5", "film": "AlGa3N4", "fit": 1}, "method": "One abrupt interface between two stoichiometric slabs in vacuum, at 0 K, with the film strained to the substrate. Indices are on the axes of each space group's standard setting. Each crystal was relaxed beforehand in r²SCAN+rVV10 in VASP. The learned potential PET-MAD ranked its faces and endings, and with D3 chose the arrangement, and but for magnetic metals and some other magnets set the film's thinning and inner displacements and each slab's far face, which DFT holds as they are. r²SCAN+rVV10 in our DFT code (PAW, 480 eV, dipole correction) relaxed up to 6 Å on each side of the interface, and the same atoms of each slab alone, for up to three pairs of endings. The values are those of the pair with the highest work of separation less the cost of its two cuts, which is the potential's less what the bare slabs gain in DFT. Band edges are those of the unstrained bulk crystals in HSE06, plus any spin–orbit shift from r²SCAN in VASP, lined up by the atoms' potentials in each slab's middle, and followed to the interface along any field there.", "check_against_measurements": {"summary": "The valence offsets were compared with published measurements on 103 pairs, whatever face was measured, and the conduction offsets on 40, many of them derived from measured gaps. They were 0.91 and 0.93 eV off (root mean square). Half of the valence offsets were within 0.38 eV, but 19 missed by over 1 eV, and the worst by 3.9 eV. Sorted afterwards, those with a face that is said to be made neutral by a partly filled plane, or with a warning of a field, did no better than predicting no change, and those with a gap of over 6 eV were about 1.2 eV off. The work and the dipole are unchecked. About a fifth of the library was added after this comparison: most of its magnets, ordered alloys and semimetals, every crystal of over 24 atoms, and those with Pr, Nd or a noble gas.", "properties": {"valence offset": {"bar": "missed, with a mean error in a change of 0.92 eV, against a bar of 0.35 and 1.76 for predicting no change", "least_change_taken_as_resolved": "0.95 eV"}, "conduction offset": {"bar": "missed, with a mean error in a change of 0.70 eV, against a bar of 0.35 and 1.42 for predicting no change", "least_change_taken_as_resolved": "0.95 eV"}}}, "known_limit": "Our DFT code often warns that a k-mesh, which is shifted off Γ, lacks the crystal's symmetry. For 107 bulk crystals with that warning, the HSE06 gaps were within 0.1 eV of VASP's. Its effect on the slabs is untested.", "warnings": ["AlGa₃N₄ is a small ordered cell, which stands for a crystal whose mixed atoms are usually disordered. Its gap and band edges may differ from a random one's by a few tenths of an eV.", "Nothing tests how far the two crystals would react in time, or whether this interface could be grown. Other faces, endings or oxygen contents can give very different values."], "substrate": {"formula": "Ta3N5", "space_group": "Cmcm", "lattice_lengths_A": [3.874, 10.24, 10.272], "face": "(110)", "cells_in_the_ending": 1, "outer_planes_before_relaxing": "N₃, Ta₃ at 0.6 Å, N₂ at 0.9 Å, N₂ at 1.3 Å", "on_the_relaxed_bare_face": "each element's outermost atom lies at a depth of 0.0 Å for N and 0.5 Å for Ta", "hse06_gap_eV": 2.24, "r2scan_rvv10_gap_without_spin_orbit_coupling_eV": 1.58, "spin_orbit_coupling_included": true, "bare_ionisation_energy_eV": 6.24, "bare_electron_affinity_eV": 4.01}, "film": {"formula": "AlGa3N4", "space_group": "Cm", "lattice_lengths_A": [11.642, 3.161, 5.475], "face": "(010)", "cells_in_the_ending": 1, "outer_planes_before_relaxing": "AlGa₃N₄, AlGa₃N₄ at 1.6 Å", "on_the_relaxed_bare_face": "each element's outermost atom lies at a depth of 0.0 Å for N, 0.2 Å for Ga and 0.3 Å for Al", "note": "The lattice lengths are the unstrained crystal's, and the bare levels the strained film's.", "hse06_gap_eV": 3.73, "r2scan_rvv10_gap_without_spin_orbit_coupling_eV": 2.87, "spin_orbit_coupling_included": true, "bare_ionisation_energy_eV": 6.68, "bare_electron_affinity_eV": 2.95}, "fit": "1 cell of AlGa₃N₄(010) on 1 of Ta₃N₅(110), with [001] along [1-10], in 56.2 Å² and 208 atoms; the film is strained by +0.0% and +0.0% in the plane and +0.1% along its normal", "values": {"valence_offset_eV": -0.07, "conduction_offset_eV": 1.42, "work_of_separation_J_per_m2": 1.78, "shortest_distance_across_A": 1.87, "interface_dipole_eV": 0.37, "alignment": "between types I and II, as the two valence edges are nearly level"}, "standard_errors": {}, "definitions": {"valence_offset_eV": "The film's valence edge less the substrate's.", "conduction_offset_eV": "The film's conduction edge less the substrate's.", "work_of_separation_J_per_m2": "The energy to part the interface into two relaxed slabs, with the film still strained.", "shortest_distance_across_A": "The shortest distance between an atom of the substrate and one of the film.", "interface_dipole_eV": "How far joining raises the film's levels against the substrate's, from where a common vacuum level puts them."}, "search": ["the learned potential PET-MAD, with D3's dispersion, relaxed 32 placings, and has a work of separation of 1.81 J/m² for this one", "Ta₃N₅ ends, before relaxing and in one cell of its face, in N₃, Ta₃ at 0.6 Å, N₂ at 0.9 Å, N₂ at 1.3 Å", "AlGa₃N₄ ends, before relaxing and in one cell of its face, in AlGa₃N₄, AlGa₃N₄ at 1.6 Å", "AlGa₃N₄'s indices are on its ordered cell's axes, and its (010) is the (11-20) face of its parent wurtzite"], "other_endings": [], "bonding": "shortest distance across 1.87 Å (Al–N, the film's atom first); contacts within 1.17 times their covalent radii and 0.7 Å of both atoms' shortest: Al–N 1.8 per nm² at 1.87 Å, Ga–N 5.3 per nm² at 2.06–2.12 Å, N–Ta 5.3 per nm² at 2.18–2.31 Å", "structure": {"cell_A": [[5.474, 0.0, 0.0], [0.0, 10.272, 0.0], [0.0, 0.0, 56.0]], "symbols": "N N N Ta Ta Ta N N N N Ta Ta Ta N N N N N N Ta Ta Ta N N N N Ta Ta Ta N N N N N N Ta Ta Ta N N N N Ta Ta Ta N N N N N N Ta Ta Ta N N N N Ta Ta Ta N N N N N N Ta Ta Ta N N N N Ta Ta Ta N N N N N N Ta Ta Ta N N N N Ta Ta Ta N N N N N N Ta Ta Ta N N N N Ta Ta Ta N N N Ga Ga Ga Al N N N N Ga Ga Ga Al N N N N Ga Ga Ga Al N N N N Ga Ga Ga Al N N N N Ga Ga Ga Al N N N N Ga Ga Ga Al N N N N Ga Ga Ga Al N N N N Ga Ga Ga Al N N N N Ga Ga Ga Al N N N N Ga Ga Ga Al N N N N Ga Ga Ga Al N N N N Ga Ga Ga Al N N N N", "substrate_atoms": 112, "positions_from_the_learned_potential_A": [[0.02, 9.51, 6.63], [0.02, 5.9, 6.63], [0.72, 2.57, 6.93], [0.86, 7.7, 7.16], [1.36, 4.5, 7.35], [1.37, 0.64, 7.35], [2.43, 9.01, 7.47], [2.42, 6.4, 7.47], [3.3, 1.21, 7.83], [3.3, 3.93, 7.83], [4.07, 5.76, 8.11], [4.07, 9.65, 8.11], [4.64, 2.57, 8.38], [5.16, 7.7, 8.65], [0.37, 0.75, 8.92], [0.37, 4.38, 8.92], [3.91, 9.51, 10.22], [3.91, 5.9, 10.22], [4.57, 2.57, 10.48], [4.96, 7.7, 10.68], [0.09, 4.53, 10.91], [0.09, 0.61, 10.91], [0.92, 9.05, 11.26], [0.92, 6.36, 11.26], [1.83, 1.22, 11.53], [1.83, 3.91, 11.53], [2.66, 5.75, 11.84], [2.66, 9.66, 11.84], [3.27, 2.57, 12.07], [3.65, 7.7, 12.22], [4.33, 0.76, 12.48], [4.33, 4.38, 12.48], [2.53, 9.52, 13.86], [2.53, 5.89, 13.86], [3.21, 2.57, 14.12], [3.6, 7.7, 14.27], [4.2, 4.52, 14.5], [4.2, 0.62, 14.5], [5.03, 9.05, 14.81], [5.03, 6.36, 14.81], [0.46, 1.22, 15.15], [0.46, 3.91, 15.15], [1.29, 5.75, 15.47], [1.29, 9.66, 15.47], [1.89, 2.57, 15.7], [2.28, 7.7, 15.84], [2.96, 0.76, 16.1], [2.96, 4.38, 16.1], [1.16, 9.52, 17.49], [1.16, 5.89, 17.49], [1.84, 2.57, 17.75], [2.23, 7.7, 17.89], [2.83, 4.52, 18.12], [2.83, 0.62, 18.12], [3.66, 9.05, 18.44], [3.66, 6.36, 18.44], [4.56, 1.22, 18.78], [4.56, 3.91, 18.78], [5.39, 5.75, 19.09], [5.39, 9.66, 19.09], [0.52, 2.57, 19.32], [0.91, 7.7, 19.46], [1.59, 0.76, 19.72], [1.59, 4.38, 19.72], [5.26, 9.52, 21.11], [5.26, 5.89, 21.11], [0.47, 2.57, 21.37], [0.86, 7.7, 21.52], [1.46, 4.52, 21.74], [1.46, 0.62, 21.74], [2.29, 9.05, 22.06], [2.29, 6.36, 22.06], [3.19, 1.22, 22.4], [3.19, 3.91, 22.4], [4.02, 5.75, 22.71], [4.02, 9.66, 22.71], [4.63, 2.57, 22.94], [5.01, 7.7, 23.09], [0.22, 0.76, 23.35], [0.22, 4.38, 23.35], [3.89, 9.52, 24.74], [3.89, 5.89, 24.74], [4.58, 2.57, 24.99], [4.96, 7.7, 25.14], [0.09, 4.52, 25.37], [0.09, 0.62, 25.37], [0.93, 9.05, 25.64], [0.93, 6.35, 25.66], [1.8, 1.23, 26.05], [1.82, 3.91, 26.03], [2.64, 5.75, 26.38], [2.63, 9.67, 26.36], [3.27, 2.59, 26.53], [3.71, 7.69, 26.74], [4.3, 0.77, 26.94], [4.33, 4.36, 26.98], [2.41, 9.4, 28.32], [2.41, 5.99, 28.36], [3.18, 2.6, 28.62], [3.56, 7.72, 28.69], [4.3, 4.52, 29.04], [4.34, 0.61, 28.94], [5.0, 9.08, 29.17], [5.01, 6.31, 29.19], [0.54, 1.29, 29.53], [0.45, 3.78, 29.87], [1.28, 5.85, 30.07], [1.29, 9.68, 30.02], [2.22, 2.55, 30.23], [1.59, 7.73, 30.53], [2.95, 0.58, 30.5], [2.95, 4.61, 30.58], [2.8, 8.43, 49.12], [1.34, 0.74, 49.11], [2.82, 3.29, 49.12], [1.35, 5.85, 49.09], [3.02, 10.24, 49.26], [1.14, 2.54, 49.37], [2.97, 5.1, 49.32], [1.16, 7.61, 49.33], [0.24, 3.19, 47.8], [3.93, 5.74, 47.79], [0.25, 8.31, 47.8], [3.92, 0.6, 47.77], [0.3, 5.14, 47.74], [3.91, 7.68, 47.76], [0.22, 10.26, 47.75], [3.91, 2.5, 47.76], [2.99, 8.33, 46.15], [1.18, 0.61, 46.14], [3.0, 3.18, 46.15], [1.18, 5.75, 46.15], [3.04, 0.02, 46.16], [1.16, 2.56, 46.18], [2.97, 5.13, 46.17], [1.17, 7.65, 46.18], [0.26, 3.19, 44.59], [3.91, 5.74, 44.59], [0.27, 8.31, 44.59], [3.91, 0.61, 44.59], [0.3, 5.15, 44.59], [3.91, 7.69, 44.59], [0.22, 10.26, 44.59], [3.92, 2.51, 44.59], [3.0, 8.33, 43.01], [1.17, 0.6, 43.01], [3.0, 3.17, 43.01], [1.17, 5.75, 43.01], [3.04, 0.02, 43.01], [1.17, 2.55, 43.01], [2.96, 5.13, 43.01], [1.18, 7.65, 43.01], [0.26, 3.19, 41.42], [3.91, 5.74, 41.42], [0.27, 8.31, 41.42], [3.91, 0.61, 41.42], [0.3, 5.15, 41.42], [3.91, 7.69, 41.42], [0.22, 10.26, 41.42], [3.92, 2.51, 41.42], [3.0, 8.33, 39.84], [1.17, 0.6, 39.84], [3.0, 3.17, 39.84], [1.17, 5.75, 39.84], [3.04, 0.02, 39.84], [1.17, 2.55, 39.84], [2.96, 5.13, 39.84], [1.18, 7.65, 39.84], [0.26, 3.19, 38.26], [3.91, 5.74, 38.26], [0.27, 8.31, 38.26], [3.91, 0.61, 38.26], [0.3, 5.15, 38.26], [3.91, 7.69, 38.26], [0.22, 10.26, 38.26], [3.92, 2.51, 38.26], [3.0, 8.33, 36.68], [1.18, 0.61, 36.68], [3.0, 3.18, 36.68], [1.18, 5.74, 36.7], [3.04, 0.02, 36.69], [1.16, 2.56, 36.65], [2.96, 5.12, 36.69], [1.19, 7.64, 36.71], [0.22, 3.17, 35.06], [3.92, 5.76, 35.13], [0.28, 8.33, 35.14], [3.91, 0.6, 35.11], [0.29, 5.12, 35.14], [3.93, 7.7, 35.13], [0.24, 0.01, 35.08], [3.87, 2.5, 35.08], [3.04, 8.31, 33.49], [1.19, 0.57, 33.45], [2.93, 3.18, 33.51], [1.2, 5.76, 33.61], [3.06, 0.0, 33.55], [1.09, 2.55, 33.35], [2.96, 5.11, 33.59], [1.25, 7.63, 33.64], [5.46, 3.41, 31.92], [3.88, 5.77, 32.02], [0.24, 8.14, 32.11], [4.01, 0.59, 32.04], [0.31, 5.3, 32.04], [3.94, 7.63, 31.97], [0.28, 10.08, 31.93], [3.81, 2.47, 31.95]], "relaxed_positions_A": [[0.02, 9.51, 6.63], [0.02, 5.9, 6.63], [0.72, 2.57, 6.93], [0.86, 7.7, 7.16], [1.36, 4.5, 7.35], [1.37, 0.64, 7.35], [2.43, 9.01, 7.47], [2.42, 6.4, 7.47], [3.3, 1.21, 7.83], [3.3, 3.93, 7.83], [4.07, 5.76, 8.11], [4.07, 9.65, 8.11], [4.64, 2.57, 8.38], [5.16, 7.7, 8.65], [0.37, 0.75, 8.92], [0.37, 4.38, 8.92], [3.91, 9.51, 10.22], [3.91, 5.9, 10.22], [4.57, 2.57, 10.48], [4.96, 7.7, 10.68], [0.09, 4.53, 10.91], [0.09, 0.61, 10.91], [0.92, 9.05, 11.26], [0.92, 6.36, 11.26], [1.83, 1.22, 11.53], [1.83, 3.91, 11.53], [2.66, 5.75, 11.84], [2.66, 9.66, 11.84], [3.27, 2.57, 12.07], [3.65, 7.7, 12.22], [4.33, 0.76, 12.48], [4.33, 4.38, 12.48], [2.53, 9.52, 13.86], [2.53, 5.89, 13.86], [3.21, 2.57, 14.12], [3.6, 7.7, 14.27], [4.2, 4.52, 14.5], [4.2, 0.62, 14.5], [5.03, 9.05, 14.81], [5.03, 6.36, 14.81], [0.46, 1.22, 15.15], [0.46, 3.91, 15.15], [1.29, 5.75, 15.47], [1.29, 9.66, 15.47], [1.89, 2.57, 15.7], [2.28, 7.7, 15.84], [2.96, 0.76, 16.1], [2.96, 4.38, 16.1], [1.16, 9.52, 17.49], [1.16, 5.89, 17.49], [1.84, 2.57, 17.75], [2.23, 7.7, 17.89], [2.83, 4.52, 18.12], [2.83, 0.62, 18.12], [3.66, 9.05, 18.44], [3.66, 6.36, 18.44], [4.56, 1.22, 18.78], [4.56, 3.91, 18.78], [5.39, 5.75, 19.09], [5.39, 9.66, 19.09], [0.52, 2.57, 19.32], [0.91, 7.7, 19.46], [1.59, 0.76, 19.72], [1.59, 4.38, 19.72], [5.26, 9.52, 21.11], [5.26, 5.89, 21.11], [0.47, 2.57, 21.37], [0.86, 7.7, 21.52], [1.46, 4.52, 21.74], [1.46, 0.62, 21.74], [2.29, 9.05, 22.06], [2.29, 6.36, 22.06], [3.19, 1.22, 22.4], [3.19, 3.91, 22.4], [4.02, 5.75, 22.71], [4.02, 9.66, 22.71], [4.63, 2.57, 22.94], [5.01, 7.7, 23.09], [0.22, 0.76, 23.35], [0.22, 4.38, 23.35], [3.89, 9.52, 24.74], [3.89, 5.89, 24.74], [4.58, 2.57, 24.99], [4.96, 7.7, 25.14], [0.09, 4.52, 25.37], [0.09, 0.62, 25.37], [0.92, 9.05, 25.66], [0.93, 6.35, 25.67], [1.81, 1.23, 26.05], [1.81, 3.91, 26.04], [2.64, 5.73, 26.39], [2.63, 9.68, 26.36], [3.27, 2.58, 26.54], [3.7, 7.69, 26.72], [4.3, 0.78, 26.94], [4.33, 4.36, 26.98], [2.46, 9.41, 28.34], [2.45, 5.98, 28.38], [3.19, 2.6, 28.63], [3.58, 7.72, 28.66], [4.31, 4.54, 29.03], [4.32, 0.56, 28.94], [5.05, 9.05, 29.14], [5.06, 6.33, 29.15], [0.51, 1.29, 29.56], [0.45, 3.77, 29.88], [1.28, 5.86, 30.1], [1.28, 9.72, 30.04], [2.25, 2.57, 30.24], [1.52, 7.73, 30.57], [2.97, 0.58, 30.51], [2.98, 4.61, 30.58], [2.8, 8.42, 49.15], [1.34, 0.73, 49.13], [2.82, 3.28, 49.14], [1.35, 5.84, 49.11], [3.02, 10.24, 49.29], [1.14, 2.53, 49.4], [2.97, 5.09, 49.34], [1.16, 7.6, 49.35], [0.24, 3.18, 47.83], [3.93, 5.73, 47.81], [0.25, 8.3, 47.82], [3.92, 0.59, 47.79], [0.3, 5.13, 47.76], [3.91, 7.67, 47.78], [0.22, 10.25, 47.77], [3.91, 2.49, 47.79], [2.99, 8.32, 46.17], [1.18, 0.6, 46.17], [3.0, 3.17, 46.17], [1.18, 5.74, 46.17], [3.04, 0.01, 46.19], [1.16, 2.55, 46.21], [2.97, 5.12, 46.19], [1.17, 7.64, 46.2], [0.26, 3.18, 44.61], [3.91, 5.73, 44.61], [0.27, 8.3, 44.61], [3.91, 0.6, 44.61], [0.3, 5.14, 44.61], [3.91, 7.68, 44.61], [0.22, 10.25, 44.61], [3.92, 2.5, 44.61], [3.0, 8.32, 43.03], [1.17, 0.59, 43.03], [3.0, 3.16, 43.03], [1.17, 5.74, 43.03], [3.04, 0.01, 43.03], [1.17, 2.54, 43.03], [2.96, 5.12, 43.03], [1.18, 7.64, 43.03], [0.26, 3.18, 41.45], [3.91, 5.73, 41.45], [0.27, 8.3, 41.45], [3.91, 0.6, 41.45], [0.3, 5.14, 41.45], [3.91, 7.68, 41.45], [0.22, 10.25, 41.45], [3.92, 2.5, 41.45], [3.0, 8.32, 39.86], [1.17, 0.59, 39.86], [3.0, 3.16, 39.86], [1.17, 5.74, 39.86], [3.04, 0.01, 39.86], [1.17, 2.54, 39.86], [2.96, 5.12, 39.86], [1.18, 7.64, 39.86], [0.26, 3.18, 38.28], [3.91, 5.73, 38.28], [0.27, 8.3, 38.28], [3.91, 0.6, 38.28], [0.3, 5.14, 38.28], [3.91, 7.68, 38.28], [0.22, 10.25, 38.28], [3.92, 2.5, 38.28], [3.0, 8.32, 36.7], [1.18, 0.61, 36.7], [3.0, 3.16, 36.7], [1.18, 5.73, 36.72], [3.04, 0.01, 36.71], [1.16, 2.55, 36.66], [2.96, 5.11, 36.71], [1.19, 7.63, 36.73], [0.22, 3.17, 35.07], [3.92, 5.75, 35.15], [0.28, 8.32, 35.16], [3.91, 0.59, 35.13], [0.29, 5.11, 35.15], [3.94, 7.69, 35.14], [0.24, 0.0, 35.1], [3.87, 2.49, 35.1], [3.04, 8.3, 33.5], [1.2, 0.56, 33.48], [2.93, 3.17, 33.53], [1.19, 5.76, 33.63], [3.06, -0.01, 33.56], [1.08, 2.54, 33.35], [2.95, 5.1, 33.6], [1.25, 7.63, 33.66], [5.45, 3.41, 31.92], [3.88, 5.77, 32.03], [0.24, 8.13, 32.13], [4.01, 0.6, 32.06], [0.31, 5.3, 32.05], [3.93, 7.63, 31.96], [0.28, 10.08, 31.95], [3.79, 2.48, 31.96]], "largest_force_eV_per_A": 0.032}, "run_times": ["structure search with the learned potential PET-MAD and D3 (208 atoms): 826 s on 16 vCPUs (AMD EPYC).", "r²SCAN+rVV10 potentials and edges of a bulk crystal in our DFT code, 2 runs (8 to 16 atoms): 6 to 8 s each on 16 vCPUs (AMD EPYC, Intel Xeon).", "HSE06 band edges of a bulk crystal in our DFT code, 2 runs (8 to 16 atoms): 13 to 14 s each on 16 vCPUs (AMD EPYC, Intel Xeon).", "r²SCAN+rVV10 relaxation of a slab in our DFT code, 3 runs (96 to 208 atoms): 58 to 492 s each on 16 vCPUs (AMD EPYC).", "r²SCAN+rVV10 single point of a slab in our DFT code, 3 runs (96 to 208 atoms): 33 to 250 s each on 16 vCPUs (AMD EPYC, Intel Xeon)."]}